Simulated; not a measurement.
{"subject": "Diffusion of O as an interstitial, or on a site beside an interstitial N atom, along the (10-12) twin boundary of TaN (WC type)", "series": ["Interstitials diffusing along the (10-12) twin boundary of TaN (WC type), in which the moving element changes", "Diffusion of O as an interstitial, or on a site beside an interstitial N atom, along grain boundaries of TaN (WC type), in which the boundary changes"], "method": "Plane-wave PAW r²SCAN, at a cutoff of 540 eV, with no spin–orbit coupling, zero-point energy, tunnelling or entropy. The periodic cell has 176 sites and one defect, 8.3 Å from its images. Its size is fixed, as are the atoms at its second boundary, 14.3 Å away. The perfect crystal's cell has 128 sites, and meshes that are about as dense. A learned potential proposed the defect's forms and the hops between them, some of several atoms at once, within about 4.5 Å of the boundary. An optimiser of ours then relaxed on r²SCAN's forces the forms that might be lowest, and the forms and saddles of the lowest routes, aiming at 0.03 eV/Å, on 5 k-points and with a Gaussian smearing of 0.25 eV. Those runs had no spin. It passed by those of the host's hops that the potential, corrected by the case's DFT results, put about 0.3 eV or more under their route's top. Hops in which atoms pass from site to site in a ring round the cell were left out. Each relaxed hop was traced from end to end, in steps that move no atom by more than about 1 Å, so a short one may have no points but its ends and its top. No frequencies were calculated. Each energy is a single point on 29 k-points, with a search for lower electronic states, extrapolated from a smearing of 0.15 eV. There the program solves a few k-points and interpolates to the rest, and the search's trials take a coarser mesh. The other methods are such single points on r²SCAN's deciding structures, on 29 k-points, scaled to their own volume of TaN: PBEsol (510 eV, lengths × 0.9954) and RPBE (510 eV, lengths × 1.0098). Lengths, charges and moments are r²SCAN's. A route is a chain of hops that carries O on without end, at least partly along the named direction, and its migration barrier is its highest point over that defect's lowest form. A guest and its vacancy or extra atom travel together, within about half the cell's width, so routes on which they part are left out. Of the host's atoms only N was sent from site to site, so forms and routes with antisites weren't sought, though any that turned up count. They could raise or lower the barrier. Each migration barrier counts from the lowest state in its own cell, so where the boundary binds the mover it can have a higher one than the crystal and still carry more.", "known_errors": "In random cases without a gap, a second search, twice as hard and on another potential, changed the easiest direction's value by 0.03 eV on average (2% of the mean value), and by over 0.1 eV in 4 of 32, and the other direction's by 0.02 eV on average (1% of the mean value), and by over 0.1 eV in 3 of 32. In tests, mostly of metals' grain boundaries, a new search in a cell of about twice the area changed the easiest direction's value by 0.15 eV on average (8% of the mean value), and by over 0.1 eV in 7 of 12, and the other direction's by 0.13 eV on average (6% of the mean value), and by over 0.1 eV in 3 of 11. One ordered boundary or interface at 0 K isn't a real one, which is more disordered and has many routes.", "lab_check": "Too few measurements could be compared to pass or fail our migration barriers in conducting compounds. The mean error of r²SCAN was 1.56 eV for 3 loosely measured activation energies of guests in films of TiN (205% of their size, with all of ours too high). Such measurements disagree widely, and a film may have open gaps between its grains.", "clean_boundary": {"method": "r²SCAN", "crystal": "WC type", "disorientation_deg": 82.25, "energy_J_m2": 1.331, "excess_volume_A": 0.49, "work_of_separation_J_m2": 5.27, "roomiest_hole_radius_A": 2.19, "roomiest_hole_radius_in_the_bulk_A": 1.84, "repeat_in_coincidence_cells": 1, "found_by": "A search of 13,492 trials on interatomic potentials, ranked by the learned PET-MAD, varied the grains' slide, the boundary's number of atoms and its repeat, at the crystal's composition. r²SCAN relaxed the lowest candidates, and this is the lowest of those that ended soundly, or the simplest that ties with it."}, "in_the_perfect_crystal": [{"defect": "O as an interstitial, or on a site beside an interstitial N atom", "searched": {"PET-MAD": {"starts": 83, "forms": 16, "paths": 301}, "r²SCAN": {"forms": 1, "paths": 1}}, "forms": [{"form": "A", "O": {"neighbours_A": {"Ta": [1.86, 1.86, 1.86], "N": [2.35, 2.35, 2.35, 2.35, 2.35, 2.35]}, "next_atom_beyond_those_A": 3.35, "Voronoi_volume_A3": 8.2, "from_the_nearest_N_site_A": 2.23, "Bader_charge_e": -1.19}, "over_the_lowest_form_eV": {"r²SCAN": 0.0}}], "main_hops": [{"hop": 1, "between_forms": ["A", "A"], "atoms_that_move_A": [["O", 2.88]], "O_at_the_top": {"neighbours_A": {"N": [2.04, 2.04, 2.04], "Ta": [2.22, 2.22, 2.22, 2.22, 2.22, 2.22]}, "next_atom_beyond_those_A": 3.32, "Voronoi_volume_A3": 8.0, "Bader_charge_e": -1.31}, "top_over_its_two_ends_eV": {"r²SCAN": [4.25, 4.25]}, "top_over_the_lowest_form_eV": {"r²SCAN": 4.25}}], "lowest_route_in_any_direction": {"hops_in_a_repeat": 1, "repeat_A": 2.88, "highest_hop": 1, "migration_barrier_eV": {"r²SCAN": 4.25, "PBEsol": 3.6, "RPBE": 3.76}}}], "at_the_boundary": [{"defect": "O as an interstitial, or on a site beside an interstitial N atom", "searched": {"PET-MAD": {"starts": 181, "forms": 100, "paths": 771}, "r²SCAN": {"forms": 14, "paths": 10, "further_tops_looked_at": 10}}, "forms": [{"form": "A", "O": {"height_A": 0.55, "neighbours_A": {"Ta": [1.97, 2.08, 2.08, 2.15], "N": [2.42, 2.42, 2.54, 2.54]}, "next_atom_beyond_those_A": 3.01, "Voronoi_volume_A3": 11.2, "from_the_nearest_N_site_A": 2.35, "Bader_charge_e": -1.32}, "over_the_lowest_form_eV": {"r²SCAN": 0.0}}, {"form": "B", "O": {"height_A": 0.27, "neighbours_A": {"Ta": [2.15, 2.25, 2.25, 2.32, 2.32]}, "next_atom_beyond_those_A": 2.58, "Voronoi_volume_A3": 11.4, "from_the_nearest_N_site_A": 0.11, "Bader_charge_e": -1.32}, "N_atom_farthest_off_a_site": {"height_A": 0.48, "neighbours_A": {"Ta": [2.11, 2.11, 2.11, 2.35, 2.36, 2.47], "N": [2.48, 2.68], "O": [2.58]}, "next_atom_beyond_those_A": 2.99, "Voronoi_volume_A3": 10.7, "from_the_nearest_N_site_A": 2.37}, "O_to_that_A": 2.58, "host_atoms_well_off_their_sites": 1, "over_the_lowest_form_eV": {"r²SCAN": 0.25}}, {"form": "C", "O": {"height_A": 1.73, "neighbours_A": {"Ta": [2.09, 2.09, 2.16, 2.23, 2.23], "N": [2.44]}, "next_atom_beyond_those_A": 2.62, "Voronoi_volume_A3": 10.6, "from_the_nearest_N_site_A": 0.12, "Bader_charge_e": -1.36}, "N_atom_farthest_off_a_site": {"height_A": 0.5, "neighbours_A": {"Ta": [2.08, 2.16, 2.16, 2.2, 2.2]}, "next_atom_beyond_those_A": 2.44, "Voronoi_volume_A3": 10.3, "from_the_nearest_N_site_A": 2.33}, "O_to_that_A": 2.44, "host_atoms_well_off_their_sites": 1, "over_the_lowest_form_eV": {"r²SCAN": 0.51}}, {"form": "D", "O": {"height_A": 0.58, "neighbours_A": {"Ta": [2.05, 2.11, 2.11]}, "next_atom_beyond_those_A": 2.48, "Voronoi_volume_A3": 11.2, "from_the_nearest_N_site_A": 2.45, "Bader_charge_e": -1.38}, "over_the_lowest_form_eV": {"r²SCAN": 0.66}}, {"form": "E", "O": {"height_A": 0.3, "neighbours_A": {"Ta": [2.14, 2.24, 2.25, 2.44, 2.44], "N": [2.58, 2.67, 2.67]}, "next_atom_beyond_those_A": 2.92, "Voronoi_volume_A3": 12.4, "from_the_nearest_N_site_A": 0.18, "Bader_charge_e": -1.32}, "N_atom_farthest_off_a_site": {"height_A": 0.45, "neighbours_A": {"Ta": [2.1, 2.1, 2.13, 2.37, 2.37, 2.4], "N": [2.49, 2.68], "O": [2.58]}, "next_atom_beyond_those_A": 3.03, "Voronoi_volume_A3": 10.6, "from_the_nearest_N_site_A": 2.38}, "O_to_that_A": 2.58, "host_atoms_well_off_their_sites": 2, "over_the_lowest_form_eV": {"r²SCAN": 1.79}}], "main_hops": [{"hop": 1, "between_forms": ["A", "D"], "atoms_that_move_A": [["O", 1.89]], "O_at_the_top": {"height_A": 0.11, "neighbours_A": {"Ta": [1.95, 2.11]}, "next_atom_beyond_those_A": 2.35, "Voronoi_volume_A3": 12.5, "Bader_charge_e": -1.31}, "top_over_its_two_ends_eV": {"r²SCAN": [1.39, 0.73]}, "top_over_the_lowest_form_eV": {"r²SCAN": 1.39}}, {"hop": 2, "between_forms": ["E", "C"], "atoms_that_move_A": [["O", 2.61], ["N", 2.49]], "O_at_the_top": {"height_A": 0.94, "neighbours_A": {"Ta": [2.08, 2.08]}, "next_atom_beyond_those_A": 2.5, "Voronoi_volume_A3": 13.2, "Bader_charge_e": -1.25}, "top_over_its_two_ends_eV": {"r²SCAN": [1.97, 3.26]}, "top_over_the_lowest_form_eV": {"r²SCAN": 3.76}}, {"hop": 3, "between_forms": ["B", "E"], "atoms_that_move_A": [["N", 2.19]], "N_at_the_top": {"height_A": 0.52, "neighbours_A": {"Ta": [1.98, 1.98, 2.05]}, "next_atom_beyond_those_A": 2.83, "Voronoi_volume_A3": 12.9, "Bader_charge_e": -1.63}, "top_over_its_two_ends_eV": {"r²SCAN": [3.94, 2.4]}, "top_over_the_lowest_form_eV": {"r²SCAN": 4.19}}], "lowest_route_along_[1-210]": {"hops_in_a_repeat": 2, "repeat_A": {"[1-210]": 2.94, "[10-1-1]": 0.0}, "highest_hop": 1, "migration_barrier_eV": {"r²SCAN": 1.39, "PBEsol": 1.39, "RPBE": 1.32}}, "lowest_route_along_[10-1-1]": {"hops_in_a_repeat": 9, "repeat_A": {"[1-210]": 2.94, "[10-1-1]": 5.85}, "highest_hop": 3, "migration_barrier_eV": {"r²SCAN": 4.19, "PBEsol": 3.98, "RPBE": 3.78}}}], "result": {"in the perfect crystal": {"migration_barrier_eV": {"r²SCAN": 4.25, "PBEsol": 3.6, "RPBE": 3.76}}, "along [1-210]": {"migration_barrier_eV": {"r²SCAN": 1.39, "PBEsol": 1.39, "RPBE": 1.32}}, "along [10-1-1]": {"migration_barrier_eV": {"r²SCAN": 4.19, "PBEsol": 3.98, "RPBE": 3.78}}, "segregation_energy_eV_negative_if_bound": {"r²SCAN": -3.31, "PBEsol": -3.38, "RPBE": -3.02}, "easiest_top_over_the_lowest_state_in_the_perfect_crystal_eV": {"r²SCAN": -1.92, "PBEsol": -1.98, "RPBE": -1.69}, "easiest_direction_less_the_perfect_crystal_eV": {"r²SCAN": -2.86, "PBEsol": -2.2, "RPBE": -2.44}, "agreement": "The methods agree on the sign. In r²SCAN, PBEsol and RPBE the migration barrier is lower along the boundary. They span 0.66 eV, or 23% of the largest.", "with_the_segregation_energy_counted": {"about": "That difference plus the segregation energy is the change in the activation energy of the flux that this defect carries, while it's dilute and in equilibrium with the perfect crystal. A strongly bound one soon fills its sites, and then gains less. Another defect may carry more.", "easiest_direction_less_the_perfect_crystal_eV": {"r²SCAN": -6.17, "PBEsol": -5.58, "RPBE": -5.46}, "agreement": "The methods agree on the sign. In r²SCAN, PBEsol and RPBE that flux has a lower activation energy along the boundary. They span 0.71 eV, or 12% of the largest."}, "log10_rates": {"about": "The common logarithm of (kT/h) exp(−E/kT), per second, with that migration barrier as E. The prefactor is assumed, and entropies and correlation are left out, so it may be off by a few powers of ten. It's for a defect that is already there.", "at_100_C": {"easiest direction": {"r²SCAN": -5.9, "PBEsol": -5.9, "RPBE": -4.9, "spread": 1.0}, "perfect crystal": {"r²SCAN": -44.5, "PBEsol": -35.7, "RPBE": -37.9, "spread": 8.8}}, "at_400_C": {"easiest direction": {"r²SCAN": 2.7, "PBEsol": 2.7, "RPBE": 3.3, "spread": 0.6}, "perfect crystal": {"r²SCAN": -18.7, "PBEsol": -13.8, "RPBE": -15.0, "spread": 4.9}}}}, "structures": {"of": "O as an interstitial, or on a site beside an interstitial N atom, at the boundary, relaxed in r²SCAN", "cell_A": [[5.873, 5.8473, 0.0], [-5.873, 5.8473, 0.0], [0.0, 0.0, 28.5803]], "boundary_at_z_A": 14.29, "symbols": "Ta Ta Ta Ta Ta Ta Ta Ta Ta Ta Ta Ta N N N N N N N N N N N N Ta Ta Ta Ta Ta Ta Ta Ta Ta Ta Ta Ta Ta Ta Ta Ta Ta Ta Ta Ta Ta Ta Ta Ta Ta Ta Ta Ta Ta Ta Ta Ta Ta Ta Ta Ta Ta Ta Ta Ta Ta Ta Ta Ta Ta Ta Ta Ta Ta Ta Ta Ta Ta Ta Ta Ta Ta Ta Ta Ta Ta Ta Ta Ta Ta Ta Ta Ta Ta Ta Ta Ta Ta Ta Ta Ta N N N N N N N N N N N N N N N N N N N N N N N N N N N N N N N N N N N N N N N N N N N N N N N N N N N N N N N N N N N N N N N N N N N N N N N N N N N N O", "lowest_form_A": [[-1.47, 10.4, 0.21], [-2.94, 7.7, 1.79], [-1.47, 7.28, 27.57], [1.47, 4.55, 0.21], [0.0, 1.85, 1.79], [1.47, 1.44, 27.57], [1.47, 10.4, 0.21], [-0.0, 7.7, 1.79], [1.47, 7.28, 27.57], [4.4, 10.4, 0.21], [2.94, 7.7, 1.79], [4.4, 7.28, 27.57], [-2.94, 6.3, 0.2], [-2.94, 9.8, 1.61], [-1.47, 10.99, 26.83], [0.0, 0.46, 0.2], [-0.0, 3.95, 1.61], [1.47, 5.14, 26.83], [-0.0, 6.3, 0.2], [-0.0, 9.8, 1.61], [1.47, 10.99, 26.83], [2.94, 6.3, 0.2], [2.94, 9.8, 1.61], [4.4, 10.99, 26.83], [-1.47, 9.99, 3.14], [-2.94, 6.38, 4.38], [-1.47, 8.6, 5.65], [-2.94, 10.81, 6.9], [-1.47, 7.18, 8.14], [-2.94, 9.39, 9.41], [-1.47, 11.6, 10.65], [-2.94, 7.99, 11.94], [-1.47, 10.24, 13.26], [-1.47, 7.11, 14.5], [-2.93, 9.83, 16.09], [-1.47, 7.54, 17.45], [-2.94, 11.15, 18.69], [-1.47, 8.94, 19.96], [-2.94, 6.73, 21.21], [-1.47, 10.36, 22.46], [-2.94, 8.15, 23.72], [-1.47, 5.94, 24.96], [-2.94, 9.55, 26.25], [1.47, 4.14, 3.14], [0.0, 0.53, 4.38], [1.47, 2.75, 5.65], [0.0, 4.96, 6.89], [1.47, 1.33, 8.15], [0.0, 3.54, 9.41], [1.47, 5.76, 10.65], [0.0, 2.14, 11.94], [1.47, 4.42, 13.27], [1.47, 1.28, 14.5], [0.05, 3.97, 16.14], [1.48, 1.69, 17.46], [0.0, 5.3, 18.7], [1.47, 3.09, 19.96], [0.0, 0.88, 21.21], [1.47, 4.51, 22.46], [0.0, 2.31, 23.72], [1.47, 0.1, 24.96], [0.0, 3.7, 26.25], [1.47, 9.99, 3.14], [0.0, 6.38, 4.38], [1.47, 8.59, 5.65], [-0.0, 10.81, 6.9], [1.47, 7.18, 8.15], [-0.0, 9.39, 9.41], [1.47, 11.6, 10.65], [0.0, 7.99, 11.94], [1.46, 10.26, 13.27], [1.46, 7.13, 14.5], [-0.0, 9.83, 16.09], [1.46, 7.54, 17.46], [-0.0, 11.15, 18.69], [1.47, 8.94, 19.96], [0.0, 6.73, 21.21], [1.47, 10.36, 22.46], [0.0, 8.15, 23.72], [1.47, 5.94, 24.96], [0.0, 9.55, 26.25], [4.4, 9.99, 3.14], [2.94, 6.38, 4.38], [4.4, 8.59, 5.65], [2.94, 10.81, 6.89], [4.4, 7.18, 8.15], [2.94, 9.39, 9.41], [4.4, 11.62, 10.62], [2.93, 7.99, 11.94], [4.4, 10.29, 13.17], [4.4, 7.12, 14.5], [2.89, 9.82, 16.14], [4.4, 7.52, 17.47], [2.94, 11.15, 18.7], [4.4, 8.94, 19.96], [2.94, 6.73, 21.21], [4.4, 10.36, 22.46], [2.94, 8.15, 23.72], [4.4, 5.94, 24.96], [2.94, 9.55, 26.25], [-1.47, 6.34, 2.82], [-2.94, 8.55, 4.0], [-1.47, 10.77, 5.23], [-2.94, 7.14, 6.48], [-1.47, 9.36, 7.74], [-2.94, 11.58, 8.99], [-1.47, 7.96, 10.24], [-2.94, 10.16, 11.53], [-1.47, 6.55, 12.52], [-2.92, 11.24, 14.5], [-2.93, 7.73, 15.91], [-1.47, 11.19, 17.13], [-2.93, 8.98, 18.32], [-1.47, 6.76, 19.55], [-2.94, 10.39, 20.8], [-1.47, 8.18, 22.06], [-2.94, 5.96, 23.3], [-1.47, 9.59, 24.55], [-2.94, 7.38, 25.84], [1.47, 0.49, 2.82], [0.0, 2.7, 4.0], [1.47, 4.93, 5.23], [0.0, 1.3, 6.48], [1.47, 3.52, 7.74], [0.0, 5.73, 8.98], [1.47, 2.1, 10.24], [-0.0, 4.33, 11.5], [1.46, 0.71, 12.53], [0.02, 5.42, 14.48], [0.02, 1.84, 15.94], [1.47, 5.34, 17.13], [0.0, 3.14, 18.31], [1.47, 0.91, 19.55], [0.0, 4.54, 20.8], [1.47, 2.33, 22.06], [0.0, 0.12, 23.3], [1.47, 3.75, 24.55], [0.0, 1.53, 25.84], [1.47, 6.34, 2.82], [0.0, 8.55, 4.0], [1.47, 10.77, 5.23], [0.0, 7.14, 6.48], [1.47, 9.36, 7.74], [-0.0, 11.58, 8.99], [1.47, 7.95, 10.24], [0.0, 10.16, 11.53], [1.47, 6.56, 12.53], [-0.02, 11.24, 14.5], [-0.01, 7.73, 15.91], [1.46, 11.19, 17.13], [-0.0, 8.98, 18.32], [1.47, 6.76, 19.55], [-0.0, 10.39, 20.8], [1.47, 8.18, 22.06], [0.0, 5.96, 23.3], [1.47, 9.59, 24.55], [0.0, 7.38, 25.84], [4.4, 6.34, 2.82], [2.94, 8.55, 4.0], [4.4, 10.77, 5.23], [2.94, 7.14, 6.48], [4.4, 9.36, 7.74], [2.93, 11.58, 8.98], [4.4, 7.95, 10.24], [2.94, 10.18, 11.5], [4.4, 6.55, 12.53], [2.91, 11.27, 14.48], [2.91, 7.69, 15.94], [4.4, 11.18, 17.13], [2.93, 8.99, 18.31], [4.4, 6.76, 19.55], [2.94, 10.39, 20.8], [4.4, 8.18, 22.06], [2.94, 5.96, 23.3], [4.4, 9.59, 24.55], [2.94, 7.38, 25.84], [-1.47, 3.39, 14.84]], "top_of_the_easiest_route_A": [[-1.47, 10.4, 0.21], [-2.94, 7.7, 1.79], [-1.47, 7.28, 27.57], [1.47, 4.55, 0.21], [0.0, 1.85, 1.79], [1.47, 1.44, 27.57], [1.47, 10.4, 0.21], [0.0, 7.7, 1.79], [1.47, 7.28, 27.57], [4.4, 10.4, 0.21], [2.94, 7.7, 1.79], [4.4, 7.28, 27.57], [-2.94, 6.3, 0.2], [-2.94, 9.8, 1.61], [-1.47, 10.99, 26.83], [0.0, 0.46, 0.2], [0.0, 3.95, 1.61], [1.47, 5.14, 26.83], [0.0, 6.3, 0.2], [0.0, 9.8, 1.61], [1.47, 10.99, 26.83], [2.94, 6.3, 0.2], [2.94, 9.8, 1.61], [4.4, 10.99, 26.83], [-1.47, 9.98, 3.14], [-2.94, 6.38, 4.38], [-1.48, 8.59, 5.65], [-2.95, 10.8, 6.9], [-1.48, 7.18, 8.14], [-2.96, 9.38, 9.42], [-1.48, 11.6, 10.66], [-2.96, 7.98, 11.96], [-1.45, 10.2, 13.24], [-1.43, 7.13, 14.5], [-2.92, 9.8, 16.1], [-1.44, 7.53, 17.45], [-2.92, 11.16, 18.68], [-1.45, 8.94, 19.96], [-2.92, 6.73, 21.21], [-1.46, 10.36, 22.46], [-2.93, 8.16, 23.72], [-1.46, 5.94, 24.96], [-2.93, 9.55, 26.25], [1.46, 4.14, 3.14], [-0.01, 0.53, 4.38], [1.46, 2.74, 5.65], [-0.01, 4.96, 6.9], [1.45, 1.33, 8.15], [-0.02, 3.54, 9.42], [1.45, 5.74, 10.65], [-0.02, 2.14, 11.98], [1.5, 4.46, 13.29], [1.53, 1.17, 14.56], [0.07, 3.95, 16.08], [1.51, 1.69, 17.47], [0.02, 5.3, 18.68], [1.49, 3.1, 19.96], [0.01, 0.88, 21.21], [1.48, 4.52, 22.46], [0.01, 2.31, 23.72], [1.47, 0.1, 24.96], [0.0, 3.7, 26.25], [1.46, 9.98, 3.14], [-0.01, 6.38, 4.38], [1.46, 8.59, 5.65], [-0.01, 10.81, 6.9], [1.46, 7.17, 8.15], [-0.02, 9.39, 9.41], [1.44, 11.6, 10.65], [-0.02, 7.96, 11.93], [1.45, 10.2, 13.24], [1.47, 7.18, 14.49], [0.01, 9.8, 16.11], [1.49, 7.54, 17.45], [0.01, 11.15, 18.69], [1.48, 8.94, 19.96], [0.02, 6.73, 21.21], [1.48, 10.36, 22.46], [0.01, 8.15, 23.72], [1.48, 5.94, 24.96], [0.0, 9.55, 26.25], [4.4, 9.98, 3.14], [2.93, 6.38, 4.38], [4.4, 8.59, 5.65], [2.92, 10.81, 6.89], [4.39, 7.17, 8.16], [2.92, 9.39, 9.4], [4.38, 11.61, 10.61], [2.91, 7.98, 11.91], [4.26, 10.34, 13.13], [4.43, 6.84, 14.63], [2.9, 9.85, 16.14], [4.43, 7.57, 17.46], [2.96, 11.15, 18.7], [4.42, 8.94, 19.96], [2.95, 6.73, 21.2], [4.42, 10.36, 22.46], [2.94, 8.15, 23.72], [4.41, 5.94, 24.96], [2.94, 9.55, 26.25], [-1.47, 6.34, 2.82], [-2.94, 8.54, 4.0], [-1.48, 10.77, 5.24], [-2.95, 7.14, 6.49], [-1.48, 9.36, 7.75], [-2.95, 11.57, 9.0], [-1.49, 7.95, 10.24], [-2.95, 10.16, 11.54], [-1.48, 6.56, 12.52], [-2.95, 11.2, 14.5], [-2.91, 7.7, 15.92], [-1.45, 11.22, 17.08], [-2.91, 8.99, 18.3], [-1.45, 6.76, 19.54], [-2.92, 10.4, 20.79], [-1.46, 8.18, 22.05], [-2.93, 5.97, 23.3], [-1.46, 9.6, 24.55], [-2.93, 7.38, 25.83], [1.46, 0.49, 2.82], [-0.01, 2.7, 4.0], [1.46, 4.92, 5.24], [-0.01, 1.29, 6.49], [1.45, 3.51, 7.75], [-0.01, 5.72, 8.99], [1.43, 2.1, 10.27], [-0.03, 4.32, 11.53], [1.46, 0.69, 12.56], [0.01, 5.39, 14.48], [0.08, 1.8, 15.96], [1.48, 5.33, 17.11], [0.02, 3.14, 18.3], [1.48, 0.91, 19.55], [0.02, 4.55, 20.79], [1.48, 2.33, 22.05], [0.01, 0.12, 23.3], [1.48, 3.75, 24.55], [0.0, 1.53, 25.83], [1.46, 6.34, 2.82], [-0.01, 8.54, 4.0], [1.46, 10.77, 5.23], [-0.01, 7.14, 6.49], [1.45, 9.36, 7.74], [-0.02, 11.57, 9.0], [1.46, 7.94, 10.24], [-0.02, 10.15, 11.52], [1.46, 6.55, 12.54], [0.03, 11.17, 14.52], [0.02, 7.71, 15.92], [1.49, 11.17, 17.14], [0.02, 8.98, 18.3], [1.49, 6.76, 19.54], [0.01, 10.4, 20.79], [1.48, 8.18, 22.05], [0.01, 5.97, 23.3], [1.48, 9.6, 24.55], [0.0, 7.38, 25.83], [4.4, 6.34, 2.82], [2.93, 8.54, 4.0], [4.4, 10.77, 5.23], [2.92, 7.14, 6.49], [4.39, 9.36, 7.74], [2.91, 11.58, 8.98], [4.39, 7.94, 10.25], [2.9, 10.18, 11.46], [4.39, 6.59, 12.58], [2.96, 11.19, 14.52], [2.96, 7.74, 15.9], [4.42, 11.19, 17.12], [2.95, 8.99, 18.31], [4.42, 6.76, 19.54], [2.95, 10.4, 20.8], [4.42, 8.18, 22.05], [2.95, 5.97, 23.3], [4.41, 9.6, 24.55], [2.94, 7.38, 25.83], [-0.93, 2.99, 14.18]]}, "run_times": ["search for forms and paths on the learned potential PET-MAD (177 atoms): 9,765 s on 16 vCPUs (AMD EPYC).", "r²SCAN relaxations of forms, paths and saddles in the DFT code, in which at least one calculation stopped for want of memory, 31 runs: 348 to 1,590 s each on 8 vCPUs (AMD EPYC, Intel Xeon).", "r²SCAN relaxations of forms, paths and saddles in the DFT code, 31 runs (177 atoms): 266 to 4,759 s each on 16 vCPUs (AMD EPYC, Intel Xeon).", "search for forms and paths on the learned potential PET-MAD, 9 runs (129 to 177 atoms): 4 to 3,038 s each on 8 vCPUs (AMD EPYC, Intel Xeon).", "r²SCAN relaxations of forms, paths and saddles in the DFT code, 3 runs (129 to 177 atoms): 312 to 1,578 s each on 8 vCPUs (AMD EPYC, Intel Xeon).", "r²SCAN single point, with a search for lower electronic states, in the DFT code, 10 runs (129 to 177 atoms): 39 to 113 s each on one H100.", "PBEsol stresses of the perfect crystal, for its lattice, in the DFT code (2 atoms): 7 s on 16 vCPUs (AMD EPYC).", "PBEsol single point, with a search for lower electronic states, in the DFT code, 5 runs (129 to 177 atoms): 30 to 47 s each on one H100.", "RPBE stresses of the perfect crystal, for its lattice, in the DFT code (2 atoms): 10 s on 16 vCPUs (AMD EPYC).", "RPBE single point, with a search for lower electronic states, in the DFT code, 5 runs (129 to 177 atoms): 24 to 39 s each on one H100.", "r²SCAN single point, with a search for lower electronic states, in the DFT code, 2 runs (128 to 176 atoms): 1,927 to 2,145 s each on 16 vCPUs (AMD EPYC, Intel Xeon).", "PBEsol single point, with a search for lower electronic states, in the DFT code, 2 runs (128 to 176 atoms): 1,269 to 1,589 s each on 16 vCPUs (Intel Xeon).", "RPBE single point, with a search for lower electronic states, in the DFT code, 2 runs (128 to 176 atoms): 1,427 to 3,344 s each on 16 vCPUs (Intel Xeon)."]}